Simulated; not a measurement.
{"material": "amorphous Al₅₀Si₅₀ oxynitride with 20% N", "family": "silicate, aluminate and oxynitride glasses", "design": {"Al": 50, "Mg": 0, "Sr": 0, "La": 0, "Y": 0, "Sc": 0, "Ta": 0, "Ti": 0, "nitrogen": 20}, "nominal_atomic_percent": {"Al": 19.3, "Si": 19.3, "O": 49.12, "N": 12.28}, "method": "One small cell of this glass, which a learned potential quenched from the melt. r²SCAN in the DFT code relaxed the atoms without spin, in a cell whose volume the potential had set, and HSE06 was run on the result. A gap lies between a cell's highest filled and lowest empty levels at Γ, so tail and defect states count. The formation energy is from the elements' crystals and O₂ and N₂ molecules, with no correction. The quench is many orders of magnitude faster than any real melt's, and the glass has no hydrogen or pores, so a deposited film may be denser or lighter. This composition may crystallise, unmix or lose nitrogen when it is really melted.", "check_against_measurements": "None of these values has been checked against measurements.", "atoms_in_the_cell": {"Al": 16, "N": 10, "O": 41, "Si": 16}, "shows_crystalline_order": false, "formation_energy_ev_per_atom": -2.557, "r2scan_gap_ev": 3.284, "hse06_gap_ev": 4.203, "relaxation": {"converged": true, "steps": 9, "energy_change_ev": -0.124, "largest_force_left_ev_per_angstrom": 0.046}, "structure_from_the_learned_potential": {"cubic_cell_side_angstrom": 10.104, "positions_angstrom": {"Al": [[8.546, 6.326, 0.527], [9.686, 3.75, 4.969], [6.376, 8.764, 3.54], [4.278, 4.708, 7.789], [3.82, 8.01, 1.901], [2.679, 3.841, 0.285], [8.068, 0.896, 8.413], [2.208, 3.066, 2.866], [7.376, 9.244, 0.378], [5.147, 3.23, 4.182], [7.532, 5.565, 5.139], [4.319, 7.047, 6.82], [3.671, 0.36, 3.401], [7.225, 3.039, 7.102], [3.649, 6.826, 9.49], [7.587, 3.397, 2.548]], "N": [[3.768, 0.6, 7.992], [8.217, 2.127, 3.906], [5.165, 6.477, 8.391], [7.687, 5.254, 9.404], [6.432, 4.524, 3.705], [3.856, 5.466, 6.106], [1.181, 4.526, 5.52], [1.809, 9.339, 6.638], [7.874, 2.614, 8.76], [6.437, 3.021, 1.113]], "O": [[3.419, 0.683, 5.096], [9.971, 0.597, 5.222], [4.853, 6.575, 2.254], [0.071, 6.404, 1.09], [6.296, 9.844, 9.125], [8.551, 8.007, 9.932], [7.245, 6.277, 6.72], [4.119, 8.597, 0.023], [3.338, 3.502, 4.271], [10.076, 0.29, 2.618], [0.45, 7.911, 8.582], [9.612, 10.063, 7.859], [2.79, 7.253, 7.923], [8.681, 0.219, 9.97], [0.7, 7.102, 6.022], [3.744, 3.287, 1.556], [2.402, 9.05, 2.466], [7.003, 9.036, 1.975], [2.319, 1.313, 2.365], [6.861, 9.937, 4.683], [8.25, 3.951, 5.985], [5.958, 4.165, 7.66], [3.29, 3.241, 7.068], [7.459, 6.145, 1.841], [1.671, 4.403, 1.701], [5.975, 2.406, 5.486], [4.683, 9.061, 3.107], [2.663, 6.805, 1.024], [6.694, 7.062, 4.139], [7.715, 1.284, 6.657], [4.473, 8.643, 6.241], [3.301, 5.0, 9.287], [4.54, 1.009, 0.494], [2.27, 2.477, 9.441], [1.453, 6.398, 3.435], [4.952, 1.763, 3.032], [8.773, 3.737, 1.262], [1.3, 1.757, 7.106], [0.97, 9.666, 0.314], [0.571, 2.706, 3.722], [9.243, 5.536, 4.407]], "Si": [[7.172, 1.316, 5.094], [1.405, 6.06, 1.82], [9.818, 9.117, 9.444], [5.017, 2.254, 1.421], [0.585, 0.38, 6.655], [0.689, 6.01, 4.84], [1.399, 7.841, 7.299], [6.244, 6.058, 2.849], [3.45, 9.864, 6.429], [2.816, 4.255, 5.705], [4.656, 10.03, 9.38], [6.668, 5.71, 8.135], [9.723, 1.328, 3.784], [7.685, 3.61, 10.088], [2.661, 1.968, 7.985], [1.364, 0.007, 1.826]]}}, "structure_relaxed_by_dft": {"cubic_cell_side_angstrom": 10.104, "positions_angstrom": {"Al": [[8.521, 6.334, 0.517], [9.704, 3.789, 4.983], [6.393, 8.776, 3.533], [4.305, 4.717, 7.79], [3.802, 7.987, 1.913], [2.679, 3.854, 0.29], [8.155, 0.946, 8.397], [2.207, 3.057, 2.868], [7.383, 9.29, 0.401], [5.145, 3.233, 4.165], [7.52, 5.568, 5.131], [4.368, 7.046, 6.822], [3.677, 0.338, 3.389], [7.266, 3.056, 7.122], [3.647, 6.827, 9.48], [7.552, 3.331, 2.525]], "N": [[3.773, 0.599, 7.988], [8.167, 2.062, 3.885], [5.172, 6.477, 8.399], [7.694, 5.252, 9.404], [6.44, 4.516, 3.662], [3.924, 5.454, 6.085], [1.206, 4.555, 5.505], [1.826, 9.325, 6.643], [7.963, 2.65, 8.751], [6.434, 2.981, 1.055]], "O": [[3.42, 0.66, 5.089], [9.993, 0.616, 5.225], [4.808, 6.546, 2.252], [0.041, 6.393, 1.113], [6.267, 9.832, 9.174], [8.54, 8.026, 9.94], [7.211, 6.264, 6.71], [4.1, 8.581, 0.027], [3.333, 3.486, 4.277], [10.06, 0.281, 2.628], [0.466, 7.902, 8.593], [9.629, 10.054, 7.838], [2.798, 7.22, 7.888], [8.698, 0.234, 9.944], [0.703, 7.112, 6.02], [3.739, 3.281, 1.56], [2.395, 9.05, 2.497], [7.073, 9.167, 2.021], [2.298, 1.305, 2.378], [6.781, 9.914, 4.751], [8.255, 3.956, 5.961], [5.974, 4.153, 7.688], [3.285, 3.257, 7.079], [7.402, 6.241, 1.803], [1.656, 4.402, 1.707], [5.954, 2.405, 5.474], [4.689, 9.041, 3.087], [2.631, 6.803, 1.013], [6.664, 7.052, 4.12], [7.71, 1.303, 6.654], [4.488, 8.639, 6.236], [3.316, 4.993, 9.287], [4.486, 0.99, 0.512], [2.282, 2.485, 9.442], [1.457, 6.424, 3.429], [4.96, 1.752, 3.021], [8.753, 3.747, 1.287], [1.314, 1.745, 7.113], [0.961, 9.636, 0.336], [0.546, 2.714, 3.737], [9.26, 5.554, 4.407]], "Si": [[7.13, 1.296, 5.109], [1.386, 6.062, 1.822], [9.803, 9.099, 9.446], [5.014, 2.24, 1.407], [0.606, 0.367, 6.647], [0.695, 6.035, 4.833], [1.411, 7.83, 7.305], [6.224, 6.055, 2.83], [3.469, 9.852, 6.425], [2.84, 4.271, 5.707], [4.646, 10.02, 9.4], [6.675, 5.7, 8.142], [9.696, 1.333, 3.79], [7.713, 3.622, 10.081], [2.672, 1.972, 7.99], [1.347, 10.094, 1.844]]}}, "run_times": ["a learned potential's quench at 7 K/ps in LAMMPS, 4 melts to a run, 4 runs (399 atoms): 4,614 to 4,731 s each on 4 vCPUs (AMD EPYC).", "a learned potential's quench of 6 small cells in LAMMPS (83 atoms): 305 s on 4 vCPUs (AMD EPYC).", "r²SCAN relaxation, 6 runs (80 to 83 atoms): 34 to 77 s each on 16 vCPUs (AMD EPYC, Intel Xeon).", "r²SCAN single point, 6 runs (80 to 83 atoms): 7 to 18 s each on 16 vCPUs (AMD EPYC, Intel Xeon).", "HSE06 single point, 6 runs (80 to 83 atoms): 14 to 30 s each on 16 vCPUs (AMD EPYC, Intel Xeon)."]}